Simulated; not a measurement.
{"material": "Fm-3m TbAs(100) on C2/c V₂Se₉(110)", "family": "metals on semiconductors and insulators", "design": {"substrate": "V2Se9", "film": "TbAs", "fit": 1}, "method": "One abrupt interface between two stoichiometric slabs in vacuum, at 0 K, with the film strained to the substrate. Indices are on the axes of each space group's standard setting. Each crystal was relaxed beforehand in r²SCAN+rVV10 in VASP. The learned potential PET-MAD ranked its faces and endings, and with D3 chose the arrangement, and but for magnetic metals and some other magnets set the film's thinning and inner displacements and each slab's far face, which DFT holds as they are. r²SCAN+rVV10 in our DFT code (PAW, 480 eV, dipole correction) relaxed up to 6 Å on each side of the interface, and the same atoms of each slab alone, for up to three pairs of endings. The values are those of the pair with the highest work of separation less the cost of its two cuts, which is the potential's less what the bare slabs gain in DFT. Band edges are those of the unstrained bulk crystals in HSE06, plus any spin–orbit shift from r²SCAN in VASP, lined up by the atoms' potentials in each slab's middle, and followed to the interface along any field there.", "check_against_measurements": {"summary": "The barriers were compared with published measurements on 249 pairs, whatever face was measured and with a pair's two barriers related by its measured gap, and were 0.45 eV off for electrons and 0.53 for holes (root mean square), with the largest misses on wide gaps. Their differences between two substrates under one metal beat predicting none, though for electrons only narrowly without the gaps of over 5 eV, but those between two metals on one substrate didn't: they were 0.44 eV off against 0.38, though 70% of those measured at 0.2 eV or more had the right sign. The works were compared with those of 62 pairs, mostly from liquid drops on ceramics or glass and then raised by 28% (the median by which the solid metals' calculated surface energies exceed their liquids' measured surface tensions), and were 0.76 J/m² too high on average, most of all on nitrides, SiC and diamond, and their differences were worse than predicting none (1.04 against 0.54 J/m²). The dipole is unchecked. Where two metals' barriers were calculated to differ by 0.65 eV or more, the measured difference was typically a third of that, so a ranking of metals is the calculation's, and may not hold in real contacts. The 25 electron barriers that were calculated at 0.6 eV or less, with 1.5 eV or more for holes, were 0.5 eV too low on average. About a fifth of the library was added after this comparison: most of its magnets, ordered alloys and semimetals, every crystal of over 24 atoms, and those with Pr, Nd or a noble gas. Eleven electron barriers with those metals, seven of them Cr's, were then 0.77 eV off, or 0.43 without Cr on BN, which was 2.2 eV too low. Three more were stopped unfinished.", "properties": {"electron barrier": {"bar": "missed, with an error in a change of substrate of 0.63 eV, against a bar of 0.40 and 1.31 for predicting no change", "least_change_taken_as_resolved": "0.65 eV"}, "hole barrier": {"bar": "missed, with an error in a change of substrate of 0.80 eV, against a bar of 0.40 and 1.71 for predicting no change", "least_change_taken_as_resolved": "0.8 eV"}}, "failed": {"a barrier's change between two metals on one substrate": "an error of 0.44 eV, against a bar of 0.40 and 0.38 for predicting no change", "work of separation": "an error in a change of 1.04 J/m², against a bar of 0.45 and 0.54 for predicting no change"}}, "known_limit": "Against measurements of liquid metals on crystals with a gap, this method's works of separation did worse than predicting no change. They are those of ideal, clean faces, and can be many times the measured ones, above all on diamond, SiC and nitrides. Where our DFT code holds a lanthanide's 4f shell in the core, it uses pslibrary's PAW files with an added f projector. That projector was set by agreement with VASP, so a repeat in VASP isn't wholly independent.", "warnings": ["The 4f electrons of Tb are held in the core, as for a trivalent atom, by pslibrary's PAW files with an added f projector that was set by agreement with VASP.", "Nothing tests how far the two crystals would react in time, or whether this interface could be grown. Other faces, endings or oxygen contents can give very different values."], "caution": "Some of these results are doubtful; see the notes after them.", "substrate": {"formula": "V2Se9", "space_group": "C2/c", "lattice_lengths_A": [10.542, 12.554, 8.15], "face": "(110)", "cells_in_the_ending": 1, "outer_planes_before_relaxing": "Se, Se at 0.7 Å, VSe at 1.1 Å, Se₄ at 2.4 Å (the cut goes through a plane of Se₂, and leaves it partly filled, with Se)", "on_the_relaxed_bare_face": "each element's outermost atom lies at a depth of 0.0 Å for Se and 1.7 Å for V", "hse06_gap_eV": 1.53, "r2scan_rvv10_gap_without_spin_orbit_coupling_eV": 0.8, "spin_orbit_coupling_included": true, "bare_ionisation_energy_eV": 5.76, "bare_electron_affinity_eV": 4.22}, "film": {"formula": "TbAs", "space_group": "Fm-3m", "lattice_lengths_A": [5.824, 5.824, 5.824], "face": "(100)", "cells_in_the_ending": 1, "outer_planes_before_relaxing": "TbAs, TbAs at 2.9 Å", "on_the_relaxed_bare_face": "each element's outermost atom lies at a depth of 0.0 Å for As and 0.2 Å for Tb", "note": "The lattice lengths are the unstrained crystal's, and the bare levels the strained film's.", "bare_work_function_eV": 3.97}, "fit": "4 cells of TbAs(100) on 1 of V₂Se₉(110), with [01-1] along [001], in 66.6 Å² and 98 atoms; the film is strained by +2.5% and −4.2% in the plane and +0.5% along its normal", "values": {"electron_barrier_eV": 0.97, "hole_barrier_eV": 0.56, "work_of_separation_J_per_m2": 0.68, "shortest_distance_across_A": 2.7, "interface_dipole_eV": -1.23}, "standard_errors": {}, "definitions": {"electron_barrier_eV": "The substrate's conduction edge less the Fermi level.", "hole_barrier_eV": "The Fermi level less the substrate's valence edge.", "work_of_separation_J_per_m2": "The energy to part the interface into two relaxed slabs, with the film still strained.", "shortest_distance_across_A": "The shortest distance between an atom of the substrate and one of the film.", "interface_dipole_eV": "How far joining raises the film's levels against the substrate's, from where a common vacuum level puts them."}, "search": ["the learned potential PET-MAD, with D3's dispersion, relaxed 32 placings, and has a work of separation of 0.76 J/m² for this one", "V₂Se₉ ends, before relaxing and in one cell of its face, in Se, Se at 0.7 Å, VSe at 1.1 Å, Se₄ at 2.4 Å (the cut goes through a plane of Se₂, and leaves it partly filled, with Se)", "TbAs ends, before relaxing and in one cell of its face, in TbAs, TbAs at 2.9 Å", "the potential has no spin, and was given Y in place of Tb"], "other_endings": [], "bonding": "shortest distance across 2.70 Å (As–Se, the film's atom first); contacts within 1.17 times their covalent radii and 0.7 Å of both atoms' shortest: As–Se 1.5 per nm² at 2.70 Å, Tb–Se 9.0 per nm² at 2.89–3.23 Å, As–V 1.5 per nm² at 3.01 Å", "structure": {"cell_A": [[8.15, 0.0, 0.0], [-0.555, 8.178, 0.0], [0.0, 0.0, 48.0]], "symbols": "Se Se V Se Se Se Se Se V Se Se Se Se V Se Se Se Se Se V Se Se Se Se V Se Se Se Se Se V Se Se Se Se V Se Se Se Se Se V Se Se Se Se V Se Se Se Se Se V Se Se Se Se V Se Se Se Se Se V Se Se Tb As Tb As Tb As Tb As Tb As Tb As Tb As Tb As Tb As Tb As Tb As Tb As Tb As Tb As Tb As Tb As", "substrate_atoms": 66, "positions_from_the_learned_potential_A": [[5.01, 5.8, 6.67], [3.11, 3.16, 7.51], [5.43, 4.1, 8.33], [7.03, 5.81, 7.78], [1.71, 4.21, 9.09], [5.54, 1.68, 8.67], [2.64, 7.87, 9.25], [1.18, 0.81, 9.22], [3.16, 2.19, 9.85], [7.37, 3.02, 9.48], [4.41, 4.62, 10.29], [0.35, 6.11, 11.35], [6.15, 7.09, 11.36], [2.14, 0.2, 11.46], [4.25, 1.51, 12.0], [2.25, 2.63, 12.16], [7.84, 0.73, 12.31], [2.79, 6.32, 12.31], [6.31, 4.3, 13.48], [7.31, 6.61, 13.58], [1.61, 7.54, 13.95], [0.14, 4.53, 14.63], [5.24, 7.46, 14.73], [3.77, 4.44, 15.41], [6.21, 5.37, 15.77], [7.22, 7.68, 15.88], [2.58, 5.66, 17.04], [6.24, 3.07, 17.05], [3.7, 1.15, 17.25], [1.72, 2.32, 17.27], [3.79, 3.6, 17.9], [7.42, 4.9, 17.95], [5.0, 5.89, 18.01], [0.93, 7.55, 19.39], [7.21, 0.36, 19.45], [2.69, 1.66, 19.5], [4.77, 2.94, 20.13], [2.79, 4.11, 20.15], [0.25, 2.19, 20.36], [3.35, 7.78, 20.36], [6.86, 5.75, 21.53], [-0.28, 8.07, 21.63], [2.72, 0.82, 21.99], [0.69, 5.98, 22.68], [6.35, 0.74, 22.77], [4.32, 5.9, 23.46], [6.77, 6.83, 23.82], [0.18, 0.96, 23.92], [3.17, 7.18, 25.05], [6.78, 4.55, 25.12], [4.2, 2.65, 25.34], [2.21, 3.82, 25.52], [4.34, 5.12, 25.94], [-0.2, 6.37, 26.03], [5.55, 7.39, 26.01], [1.84, 0.85, 27.29], [7.72, 2.71, 29.54], [3.37, 3.21, 27.65], [5.33, 4.63, 28.17], [3.29, 5.69, 28.14], [1.96, 3.14, 29.72], [4.91, 1.57, 28.79], [6.62, 7.67, 29.49], [1.12, 0.76, 29.44], [3.43, 0.46, 30.37], [0.41, 6.41, 29.69], [1.51, 0.63, 41.18], [7.49, 2.68, 41.33], [7.49, 2.67, 38.38], [1.51, 0.63, 38.35], [1.5, 0.64, 35.42], [3.41, 2.67, 35.45], [7.47, 2.72, 32.52], [1.42, 0.65, 32.55], [5.59, 0.63, 41.18], [3.41, 2.68, 41.33], [3.41, 2.67, 38.38], [5.59, 0.63, 38.35], [5.6, 0.63, 35.47], [7.48, 2.69, 35.49], [3.4, 2.62, 32.41], [5.67, 0.63, 32.7], [1.24, 4.72, 41.18], [7.21, 6.77, 41.33], [7.21, 6.76, 38.38], [1.24, 4.72, 38.35], [1.23, 4.73, 35.47], [3.14, 6.77, 35.48], [7.22, 6.74, 32.31], [1.26, 4.73, 32.69], [5.31, 4.72, 41.18], [3.14, 6.77, 41.33], [3.14, 6.76, 38.38], [5.31, 4.72, 38.35], [5.32, 4.72, 35.39], [7.21, 6.76, 35.46], [3.19, 6.75, 32.58], [5.29, 4.71, 32.46]], "relaxed_positions_A": [[5.01, 5.8, 6.67], [3.11, 3.16, 7.51], [5.43, 4.1, 8.33], [7.03, 5.81, 7.78], [1.71, 4.21, 9.09], [5.54, 1.68, 8.67], [2.64, 7.87, 9.25], [1.18, 0.81, 9.22], [3.16, 2.19, 9.85], [7.37, 3.02, 9.48], [4.41, 4.62, 10.29], [0.35, 6.11, 11.35], [6.15, 7.09, 11.36], [2.14, 0.2, 11.46], [4.25, 1.51, 12.0], [2.25, 2.63, 12.16], [7.84, 0.73, 12.31], [2.79, 6.32, 12.31], [6.31, 4.3, 13.48], [7.31, 6.61, 13.58], [1.61, 7.54, 13.95], [0.14, 4.53, 14.63], [5.24, 7.46, 14.73], [3.77, 4.44, 15.41], [6.21, 5.37, 15.77], [7.22, 7.68, 15.88], [2.58, 5.66, 17.04], [6.24, 3.07, 17.05], [3.7, 1.15, 17.25], [1.72, 2.32, 17.27], [3.79, 3.6, 17.9], [7.42, 4.9, 17.95], [5.0, 5.89, 18.01], [0.93, 7.55, 19.39], [7.21, 0.36, 19.45], [2.69, 1.66, 19.5], [4.77, 2.94, 20.13], [2.79, 4.11, 20.15], [0.25, 2.19, 20.36], [3.35, 7.78, 20.36], [6.86, 5.75, 21.53], [-0.28, 8.07, 21.63], [2.72, 0.82, 21.99], [0.69, 5.98, 22.68], [6.35, 0.74, 22.77], [4.32, 5.9, 23.46], [6.77, 6.83, 23.82], [0.18, 0.96, 23.92], [3.16, 7.16, 25.08], [6.83, 4.54, 25.11], [4.2, 2.64, 25.4], [2.22, 3.83, 25.6], [4.38, 5.13, 25.94], [-0.16, 6.4, 25.99], [5.57, 7.41, 26.01], [1.92, 0.81, 27.39], [7.67, 2.64, 29.49], [3.5, 3.18, 27.72], [5.46, 4.63, 28.1], [3.41, 5.67, 28.21], [1.89, 3.17, 29.67], [4.95, 1.64, 28.88], [6.6, 7.63, 29.5], [1.08, 0.72, 29.49], [3.35, 0.47, 30.53], [0.4, 6.35, 29.7], [1.57, 0.61, 41.16], [7.55, 2.65, 41.31], [7.55, 2.65, 38.36], [1.57, 0.61, 38.33], [1.57, 0.61, 35.42], [3.47, 2.65, 35.43], [7.51, 2.71, 32.49], [1.48, 0.62, 32.47], [5.65, 0.61, 41.16], [3.47, 2.65, 41.31], [3.47, 2.65, 38.36], [5.65, 0.61, 38.33], [5.66, 0.61, 35.44], [7.56, 2.65, 35.44], [3.46, 2.65, 32.44], [5.71, 0.62, 32.64], [1.29, 4.7, 41.16], [7.27, 6.74, 41.31], [7.27, 6.74, 38.36], [1.29, 4.7, 38.33], [1.28, 4.7, 35.44], [3.2, 6.74, 35.46], [7.26, 6.71, 32.31], [1.33, 4.71, 32.62], [5.37, 4.7, 41.16], [3.19, 6.74, 41.31], [3.19, 6.74, 38.36], [5.37, 4.7, 38.33], [5.39, 4.69, 35.39], [7.28, 6.74, 35.42], [3.28, 6.69, 32.6], [5.36, 4.68, 32.43]], "largest_force_eV_per_A": 0.034}, "notes_on_the_results": {"warnings": ["Alone, the slab of V₂Se₉ has states deep in its gap, as a face that isn't fully reconstructed does. Its bare levels, the dipole and the work may therefore be far from a real surface's, and so may the line-up where the crystals hardly bond.", "TbAs has few states at its Fermi level, which its faces, strain or doping can therefore move, and it's calculated without spin–orbit coupling.", "The joined cell has rearranged, moving an atom of Se in V₂Se₉ by 2.2 Å, and another search could end elsewhere."]}, "run_times": ["structure search with the learned potential PET-MAD and D3 (98 atoms): 208 s on 16 vCPUs (AMD EPYC).", "r²SCAN+rVV10 potentials and edges of a bulk crystal in our DFT code (22 atoms): 25 s on 16 vCPUs (Intel Xeon).", "HSE06 band edges of a bulk crystal in our DFT code (22 atoms): 12 s on 60 vCPUs (AMD EPYC).", "r²SCAN+rVV10 relaxation of a slab in our DFT code, 3 runs (32 to 98 atoms): 46 to 524 s each on 16 vCPUs (Intel Xeon).", "r²SCAN+rVV10 single point of a slab in our DFT code (98 atoms): 377 s on 60 vCPUs (AMD EPYC).", "r²SCAN+rVV10 single point of a slab in our DFT code, 2 runs (32 to 66 atoms): 58 to 365 s each on 16 vCPUs (Intel Xeon)."]}